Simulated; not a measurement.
{"series": "Diffusion of Mg in place of Ti, with one Ti vacancy, along grain boundaries of TiSi2 (C54)", "what_changes": "the boundary", "about": "These values are gathered from the members' own records, and the series may have further members that aren't given here. A pair of members is compared in the methods that have both. The methods disagree on it if two put it in opposite orders, each by more than any stated margin, and it's otherwise too close to tell if one is within that margin. Signs are counted likewise. A percentage is null where the mean size is within the margin. Agreement between methods doesn't show that they're right.", "quantities": [{"quantity": "migration barrier in the easiest direction, in eV", "methods_and_checks": ["r²SCAN forms and saddles in the DFT code, from a learned potential's search, with the other methods as single points on those structures, scaled to their own lattices. They're at 0 K, with one defect in a small periodic cell. Each migration barrier counts from the lowest state in its own cell, so a boundary that binds the mover can have a higher one than the crystal and still carry more. A migration barrier leaves out the cost of forming the defect. Antisites weren't sought beside a guest, while one of the host's own defects stands for any small group that was found with that atom less or more. Too few measurements could be compared to pass or fail our migration barriers in conducting compounds. The mean error of r²SCAN was 1.56 eV for 3 loosely measured activation energies of guests in films of TiN (205% of their size, with all of ours too high). Such measurements disagree widely, and a film may have open gaps between its grains."], "members": [{"member": "(011) twin boundary", "r²SCAN": 2.94, "PBEsol": 2.94, "RPBE": 2.74}, {"member": "(131) twin boundary", "note": "For Mg in place of Ti, with one Ti vacancy, at the boundary: in this narrow cell it can travel through its periodic image, by a closed row of displaced atoms or by leaving a part of itself behind, which is no lone defect's route. Such forms, and the hops whose proposed paths do so, were set aside. For Mg in place of Ti, with one Ti vacancy, at the boundary: its route along [10-1] passes a form with an atom on another element's site, and such routes weren't sought systematically. At the boundary a lone Ti vacancy's lowest route passes through antisites in r²SCAN. Those weren't sought systematically beside the guest, so the guest's barrier may be too high, and its values don't compare with that vacancy's.", "r²SCAN": 3.88, "PBEsol": 3.88, "RPBE": 3.57}, {"member": "(113) twin boundary", "note": "For Mg in place of Ti, with one Ti vacancy, at the boundary: its route along [1-10] passes a form with an atom on another element's site, and such routes weren't sought systematically. For Mg in place of Ti, with one Ti vacancy, at the boundary: its highest hop along [1-10] moves 4 atoms at once, by 6.6 Å in all, in a cell only 8.3 Å wide, so its barrier may depend on that width. At the boundary a lone Ti vacancy's lowest route passes through antisites in r²SCAN. Those weren't sought systematically beside the guest, so the guest's barrier may be too high, and its values don't compare with that vacancy's.", "r²SCAN": 3.64, "PBEsol": 3.68, "RPBE": 3.38}], "agreement": {"margin": 0.05, "all methods": {"on_each_member's_sign": {"agree": 3, "disagree": 0}, "on_each_pair's_order": {"agree": 3, "disagree": 0}}, "PBEsol against r²SCAN": {"on_each_member's_sign": {"agree": 3, "disagree": 0}, "on_each_pair's_order": {"agree": 3, "disagree": 0}, "mean_difference": 0.0133, "mean_absolute_difference_as_percent_of_the_mean_size": 0.4, "mean_absolute_difference_in_changes_between_members_as_percent_of_their_mean_size": 4.3}, "RPBE against r²SCAN": {"on_each_member's_sign": {"agree": 3, "disagree": 0}, "on_each_pair's_order": {"agree": 3, "disagree": 0}, "mean_difference": -0.257, "mean_absolute_difference_as_percent_of_the_mean_size": 7.4, "mean_absolute_difference_in_changes_between_members_as_percent_of_their_mean_size": 11.7}}}, {"quantity": "segregation energy of the lowest state, in eV (negative where it's bound)", "methods_and_checks": ["r²SCAN forms and saddles in the DFT code, from a learned potential's search, with the other methods as single points on those structures, scaled to their own lattices. They're at 0 K, with one defect in a small periodic cell. Each migration barrier counts from the lowest state in its own cell, so a boundary that binds the mover can have a higher one than the crystal and still carry more. A migration barrier leaves out the cost of forming the defect. Antisites weren't sought beside a guest, while one of the host's own defects stands for any small group that was found with that atom less or more. Too few measurements could be compared to pass or fail our migration barriers in conducting compounds. The mean error of r²SCAN was 1.56 eV for 3 loosely measured activation energies of guests in films of TiN (205% of their size, with all of ours too high). Such measurements disagree widely, and a film may have open gaps between its grains. "], "members": [{"member": "(011) twin boundary", "r²SCAN": -1.25, "PBEsol": -1.12, "RPBE": -1.1}, {"member": "(131) twin boundary", "note": "For Mg in place of Ti, with one Ti vacancy, at the boundary: in this narrow cell it can travel through its periodic image, by a closed row of displaced atoms or by leaving a part of itself behind, which is no lone defect's route. Such forms, and the hops whose proposed paths do so, were set aside. For Mg in place of Ti, with one Ti vacancy, at the boundary: its route along [10-1] passes a form with an atom on another element's site, and such routes weren't sought systematically. At the boundary a lone Ti vacancy's lowest route passes through antisites in r²SCAN. Those weren't sought systematically beside the guest, so the guest's barrier may be too high, and its values don't compare with that vacancy's.", "r²SCAN": -1.77, "PBEsol": -1.74, "RPBE": -1.64}, {"member": "(113) twin boundary", "note": "For Mg in place of Ti, with one Ti vacancy, at the boundary: its route along [1-10] passes a form with an atom on another element's site, and such routes weren't sought systematically. For Mg in place of Ti, with one Ti vacancy, at the boundary: its highest hop along [1-10] moves 4 atoms at once, by 6.6 Å in all, in a cell only 8.3 Å wide, so its barrier may depend on that width. At the boundary a lone Ti vacancy's lowest route passes through antisites in r²SCAN. Those weren't sought systematically beside the guest, so the guest's barrier may be too high, and its values don't compare with that vacancy's.", "r²SCAN": -3.2, "PBEsol": -3.07, "RPBE": -2.89}], "agreement": {"margin": 0.05, "all methods": {"on_each_member's_sign": {"agree": 3, "disagree": 0}, "on_each_pair's_order": {"agree": 3, "disagree": 0}}, "PBEsol against r²SCAN": {"on_each_member's_sign": {"agree": 3, "disagree": 0}, "on_each_pair's_order": {"agree": 3, "disagree": 0}, "mean_difference": 0.0967, "mean_absolute_difference_as_percent_of_the_mean_size": 4.7, "mean_absolute_difference_in_changes_between_members_as_percent_of_their_mean_size": 5.1}, "RPBE against r²SCAN": {"on_each_member's_sign": {"agree": 3, "disagree": 0}, "on_each_pair's_order": {"agree": 3, "disagree": 0}, "mean_difference": 0.197, "mean_absolute_difference_as_percent_of_the_mean_size": 9.5, "mean_absolute_difference_in_changes_between_members_as_percent_of_their_mean_size": 9.2}}}, {"quantity": "migration barrier in the easiest direction less the perfect crystal's, in eV", "methods_and_checks": ["r²SCAN forms and saddles in the DFT code, from a learned potential's search, with the other methods as single points on those structures, scaled to their own lattices. They're at 0 K, with one defect in a small periodic cell. Each migration barrier counts from the lowest state in its own cell, so a boundary that binds the mover can have a higher one than the crystal and still carry more. A migration barrier leaves out the cost of forming the defect. Antisites weren't sought beside a guest, while one of the host's own defects stands for any small group that was found with that atom less or more. Too few measurements could be compared to pass or fail our migration barriers in conducting compounds. The mean error of r²SCAN was 1.56 eV for 3 loosely measured activation energies of guests in films of TiN (205% of their size, with all of ours too high). Such measurements disagree widely, and a film may have open gaps between its grains."], "members": [{"member": "(011) twin boundary", "r²SCAN": -1.06, "PBEsol": -1.07, "RPBE": -0.99}, {"member": "(131) twin boundary", "note": "For Mg in place of Ti, with one Ti vacancy, at the boundary: in this narrow cell it can travel through its periodic image, by a closed row of displaced atoms or by leaving a part of itself behind, which is no lone defect's route. Such forms, and the hops whose proposed paths do so, were set aside. For Mg in place of Ti, with one Ti vacancy, at the boundary: its route along [10-1] passes a form with an atom on another element's site, and such routes weren't sought systematically. At the boundary a lone Ti vacancy's lowest route passes through antisites in r²SCAN. Those weren't sought systematically beside the guest, so the guest's barrier may be too high, and its values don't compare with that vacancy's.", "r²SCAN": -0.12, "PBEsol": -0.13, "RPBE": -0.15}, {"member": "(113) twin boundary", "note": "For Mg in place of Ti, with one Ti vacancy, at the boundary: its route along [1-10] passes a form with an atom on another element's site, and such routes weren't sought systematically. For Mg in place of Ti, with one Ti vacancy, at the boundary: its highest hop along [1-10] moves 4 atoms at once, by 6.6 Å in all, in a cell only 8.3 Å wide, so its barrier may depend on that width. At the boundary a lone Ti vacancy's lowest route passes through antisites in r²SCAN. Those weren't sought systematically beside the guest, so the guest's barrier may be too high, and its values don't compare with that vacancy's.", "r²SCAN": -0.35, "PBEsol": -0.32, "RPBE": -0.34}], "agreement": {"margin": 0.05, "all methods": {"on_each_member's_sign": {"agree": 3, "disagree": 0}, "on_each_pair's_order": {"agree": 3, "disagree": 0}}, "PBEsol against r²SCAN": {"on_each_member's_sign": {"agree": 3, "disagree": 0}, "on_each_pair's_order": {"agree": 3, "disagree": 0}, "mean_difference": 0.00333, "mean_absolute_difference_as_percent_of_the_mean_size": 3.3, "mean_absolute_difference_in_changes_between_members_as_percent_of_their_mean_size": 4.3}, "RPBE against r²SCAN": {"on_each_member's_sign": {"agree": 3, "disagree": 0}, "on_each_pair's_order": {"agree": 3, "disagree": 0}, "mean_difference": 0.0167, "mean_absolute_difference_as_percent_of_the_mean_size": 7.2, "mean_absolute_difference_in_changes_between_members_as_percent_of_their_mean_size": 10.6}}}, {"quantity": "activation energy of that mover's dilute flux in the easiest direction less the perfect crystal's, in eV (with the segregation energy counted)", "methods_and_checks": ["r²SCAN forms and saddles in the DFT code, from a learned potential's search, with the other methods as single points on those structures, scaled to their own lattices. They're at 0 K, with one defect in a small periodic cell. Each migration barrier counts from the lowest state in its own cell, so a boundary that binds the mover can have a higher one than the crystal and still carry more. A migration barrier leaves out the cost of forming the defect. Antisites weren't sought beside a guest, while one of the host's own defects stands for any small group that was found with that atom less or more. Too few measurements could be compared to pass or fail our migration barriers in conducting compounds. The mean error of r²SCAN was 1.56 eV for 3 loosely measured activation energies of guests in films of TiN (205% of their size, with all of ours too high). Such measurements disagree widely, and a film may have open gaps between its grains. "], "members": [{"member": "(011) twin boundary", "r²SCAN": -2.31, "PBEsol": -2.19, "RPBE": -2.08}, {"member": "(131) twin boundary", "note": "For Mg in place of Ti, with one Ti vacancy, at the boundary: in this narrow cell it can travel through its periodic image, by a closed row of displaced atoms or by leaving a part of itself behind, which is no lone defect's route. Such forms, and the hops whose proposed paths do so, were set aside. For Mg in place of Ti, with one Ti vacancy, at the boundary: its route along [10-1] passes a form with an atom on another element's site, and such routes weren't sought systematically. At the boundary a lone Ti vacancy's lowest route passes through antisites in r²SCAN. Those weren't sought systematically beside the guest, so the guest's barrier may be too high, and its values don't compare with that vacancy's.", "r²SCAN": -1.89, "PBEsol": -1.86, "RPBE": -1.8}, {"member": "(113) twin boundary", "note": "For Mg in place of Ti, with one Ti vacancy, at the boundary: its route along [1-10] passes a form with an atom on another element's site, and such routes weren't sought systematically. For Mg in place of Ti, with one Ti vacancy, at the boundary: its highest hop along [1-10] moves 4 atoms at once, by 6.6 Å in all, in a cell only 8.3 Å wide, so its barrier may depend on that width. At the boundary a lone Ti vacancy's lowest route passes through antisites in r²SCAN. Those weren't sought systematically beside the guest, so the guest's barrier may be too high, and its values don't compare with that vacancy's.", "r²SCAN": -3.56, "PBEsol": -3.39, "RPBE": -3.23}], "agreement": {"margin": 0.05, "all methods": {"on_each_member's_sign": {"agree": 3, "disagree": 0}, "on_each_pair's_order": {"agree": 3, "disagree": 0}}, "PBEsol against r²SCAN": {"on_each_member's_sign": {"agree": 3, "disagree": 0}, "on_each_pair's_order": {"agree": 3, "disagree": 0}, "mean_difference": 0.107, "mean_absolute_difference_as_percent_of_the_mean_size": 4.1, "mean_absolute_difference_in_changes_between_members_as_percent_of_their_mean_size": 8.4}, "RPBE against r²SCAN": {"on_each_member's_sign": {"agree": 3, "disagree": 0}, "on_each_pair's_order": {"agree": 3, "disagree": 0}, "mean_difference": 0.217, "mean_absolute_difference_as_percent_of_the_mean_size": 8.4, "mean_absolute_difference_in_changes_between_members_as_percent_of_their_mean_size": 14.4}}}]}